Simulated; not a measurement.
{"title": "Ordered monolayers of R–SH (R = 12,12,12-trifluorododecyl) on bare Mo(110)", "method": "Plane-wave PAW DFT in VASP 6.6.1, at 0 K with no vibrations. rev-vdW-DF2 relaxed the structures, and r²SCAN+rVV10, optB88-vdW and BEEF-vdW are single points on those. The three vdW-DFs use VASP's recommended PAW datasets at 500 eV, and r²SCAN+rVV10 harder ones at 600 eV. The single points have real-space projectors, a dipole correction and on a metal a finer mesh of k-points than the relaxations. Smearing is Gaussian, of 0.15 eV on a metal and otherwise 0.03, and energies are extrapolated to none. At each density, rigid molecules with extended chains were packed from random starts, the learned potential PET-MAD-S with D3 relaxed and varied the best of those, and DFT relaxed the lowest few. The free molecule is the lowest of up to four conformers, with its chain extended.", "known_errors": "This kind of calculation missed our marks against measured monolayers, each of which was compared at its measured density, or else at the one with the lowest energy per molecule. For 33 layers the change of work function was off by 0.5 to 0.6 eV (69 to 87%, by the functional), mostly too negative, which is about as poor as guessing one value. Only 8 of those were measured from a clean face, and there rev-vdW-DF2 was off by 0.4 eV (56%). The tilts of 22 were off by 23° (109%), mostly too large. The thicknesses of 13 were off by 18%, and the densities of 18 by 19%, both mostly too small. The energies are unchecked. A second, harder search of 55 random layers found a packing over 0.1 eV lower for 3 of them, by up to 0.3 eV (16%). It moved their changes of work function, which depend strongly on the packing, by about 0.14 eV (12%) on average, and by up to 1.6 eV. Finer k-points moved 16 layers' energies by at most 0.02 eV (0.3% on average). The layer is a perfect crystal with at most three molecules in its cell, on a flat face. So small a cell can space the heads unevenly, which overstates a layer's crowding. A real layer has disordered chains, domains and pinholes, and may rebuild the face, as thiolates do on Cu, Ag and Au by binding adatoms. The search started from the stated form of the head, with acidic protons free to move, so another form may be lower. No barrier to forming the layer, or to its falling apart, was calculated. The energies leave out the entropy that a gas loses on binding, and any solvent, so they don't by themselves say which density forms. ", "face": {"name": "bare Mo(110)", "made": "The slab was cut from the bulk crystal, with 4 atomic layers. The lowest 2 are held at the bulk's places. It keeps the lattice constants of r²SCAN+rVV10, and was relaxed again in each layer's own cell."}, "molecule": {"formula": "C₁₂H₂₃F₃S", "smiles": "SCCCCCCCCCCCC(F)(F)F", "R": "12,12,12-trifluorododecyl"}, "equation": "R–SH → RS* + ½ H₂", "notation": "* marks what is on the face, and a negative energy is downhill from the clean face and the gas. A tilt is from the face's normal, and the thickness runs from the clean face's highest atom to each molecule's highest, both other than H, and is averaged over the cell's molecules. The change of work function is that of the vacuum level over the face, against that under the slab.", "layers": [{"molecules_per_nm²": 4.77, "area_per_molecule_Å²": 21.0, "molecules_in_the_cell": 1, "k_points": "9×10", "energy_of_the_equation_per_molecule_eV": {"rev-vdW-DF2": -3.38, "r²SCAN+rVV10": -3.67, "optB88-vdW": -3.75, "BEEF-vdW": -2.88}, "energy_per_area_in_rev-vdW-DF2_eV_per_nm²": -16.1, "change_of_work_function_eV": {"rev-vdW-DF2": -0.81, "r²SCAN+rVV10": -0.86, "optB88-vdW": -0.75, "BEEF-vdW": -0.62}, "work_function_of_the_clean_slab_eV": {"rev-vdW-DF2": 4.83, "r²SCAN+rVV10": 4.76, "optB88-vdW": 4.85, "BEEF-vdW": 4.79}, "tilt_of_each_tail_degrees": [34], "thickness_Å": 16.2, "gauche_bonds_within_the_cell's_tails": 0, "each_molecule's_bonds_to_the_face_Å": ["S–Mo 2.41, S–Mo 2.41, S–Mo 2.62, S–Mo 2.93"], "packings_relaxed_with_the_potential": 55, "DFT's_other_packings_above_it_eV_per_molecule": [0.01, 0.03]}, {"molecules_per_nm²": 4.09, "area_per_molecule_Å²": 24.5, "molecules_in_the_cell": 2, "k_points": "5×8", "energy_of_the_equation_per_molecule_eV": {"rev-vdW-DF2": -3.47, "r²SCAN+rVV10": -3.66, "optB88-vdW": -3.83, "BEEF-vdW": -3.01}, "energy_per_area_in_rev-vdW-DF2_eV_per_nm²": -14.2, "change_of_work_function_eV": {"rev-vdW-DF2": -0.62, "r²SCAN+rVV10": -0.68, "optB88-vdW": -0.58, "BEEF-vdW": -0.46}, "work_function_of_the_clean_slab_eV": {"rev-vdW-DF2": 4.84, "r²SCAN+rVV10": 4.77, "optB88-vdW": 4.85, "BEEF-vdW": 4.8}, "tilt_of_each_tail_degrees": [44, 42], "thickness_Å": 14.7, "gauche_bonds_within_the_cell's_tails": 0, "each_molecule's_bonds_to_the_face_Å": ["S–Mo 2.40, S–Mo 2.44, S–Mo 2.48", "S–Mo 2.42, S–Mo 2.49, S–Mo 2.55"], "packings_relaxed_with_the_potential": 78, "DFT's_other_packings_above_it_eV_per_molecule": [0.07, 0.09]}, {"molecules_per_nm²": 3.58, "area_per_molecule_Å²": 28.0, "molecules_in_the_cell": 1, "k_points": "7×9", "energy_of_the_equation_per_molecule_eV": {"rev-vdW-DF2": -3.48, "r²SCAN+rVV10": -3.68, "optB88-vdW": -3.82, "BEEF-vdW": -3.07}, "energy_per_area_in_rev-vdW-DF2_eV_per_nm²": -12.5, "change_of_work_function_eV": {"rev-vdW-DF2": -0.81, "r²SCAN+rVV10": -0.86, "optB88-vdW": -0.77, "BEEF-vdW": -0.66}, "work_function_of_the_clean_slab_eV": {"rev-vdW-DF2": 4.82, "r²SCAN+rVV10": 4.76, "optB88-vdW": 4.85, "BEEF-vdW": 4.79}, "tilt_of_each_tail_degrees": [49], "thickness_Å": 13.4, "gauche_bonds_within_the_cell's_tails": 0, "each_molecule's_bonds_to_the_face_Å": ["S–Mo 2.45, S–Mo 2.48, S–Mo 2.48"], "packings_relaxed_with_the_potential": 69, "DFT's_other_packings_above_it_eV_per_molecule": [0.03, 0.04]}], "between_the_densities": {"molecules_per_nm²_with_the_lowest_energy_per_molecule": {"rev-vdW-DF2": 3.58, "r²SCAN+rVV10": 3.58, "optB88-vdW": 4.09, "BEEF-vdW": 3.58}, "one_density_is_within_0.05_eV_of_the_lowest_in_every_method": true, "energy_of_each_added_molecule_eV": {"from 3.58 to 4.09 per nm²": {"rev-vdW-DF2": -3.4, "r²SCAN+rVV10": -3.6, "optB88-vdW": -3.9, "BEEF-vdW": -2.6}, "from 4.09 to 4.77 per nm²": {"rev-vdW-DF2": -2.8, "r²SCAN+rVV10": -3.7, "optB88-vdW": -3.3, "BEEF-vdW": -2.1}}, "note": "An added molecule's energy is a small difference between two layers, which magnifies their errors several times."}, "structure_of_one_layer": {"molecules_per_nm²": 4.09, "cell_Å": [[-9.076, 2.567, 0.0], [-0.908, -5.134, 0.0], [0.0, 0.0, 42.0]], "atoms_Å": ["Mo -6.35 -1.28 1.00 held", "Mo -5.45 0.00 3.22 held", "Mo -4.54 1.26 5.44", "Mo -4.53 -2.57 7.63", "Mo -7.26 1.28 1.00 held", "Mo -7.26 -2.57 3.22 held", "Mo -6.35 -1.29 5.47", "Mo -5.49 0.06 7.66", "Mo -3.63 -1.28 1.00 held", "Mo -2.72 0.00 3.22 held", "Mo -2.70 -3.83 5.43", "Mo -1.81 -2.57 7.59", "Mo -4.54 1.28 1.00 held", "Mo -4.54 -2.57 3.22 held", "Mo -3.64 -1.29 5.45", "Mo -2.68 0.02 7.61", "Mo -0.91 -1.28 1.00 held", "Mo 0.00 0.00 3.22 held", "Mo -9.07 -1.28 5.46", "Mo -8.17 -0.00 7.66", "Mo -2.72 -3.85 1.00 held", "Mo -1.82 -2.57 3.22 held", "Mo -0.92 -1.28 5.44", "Mo -0.02 -0.01 7.64", "Mo -9.08 -1.28 1.00 held", "Mo -8.17 0.00 3.22 held", "Mo -7.27 1.30 5.46", "Mo -7.22 -2.59 7.64", "S -4.00 -0.95 9.37", "C -3.51 -0.75 11.15", "C -2.32 -1.64 11.47", "C -1.74 -1.35 12.86", "C -0.62 -2.31 13.26", "C -0.03 -1.98 14.63", "C 1.05 -2.96 15.09", "C 1.62 -2.61 16.46", "C 2.68 -3.59 16.96", "C 3.22 -3.22 18.34", "C 4.27 -4.19 18.89", "C 4.73 -3.77 20.28", "C 5.72 -4.71 20.90", "F 6.20 -4.26 22.10", "F 5.19 -5.96 21.14", "F 6.83 -4.93 20.10", "H -4.39 -0.97 11.77", "H -3.26 0.33 11.24", "H -1.53 -1.48 10.70", "H -2.62 -2.70 11.39", "H -1.35 -0.31 12.87", "H -2.55 -1.39 13.61", "H -1.03 -3.34 13.28", "H 0.17 -2.30 12.49", "H -0.84 -1.95 15.38", "H 0.39 -0.96 14.60", "H 0.63 -3.98 15.12", "H 1.87 -2.99 14.34", "H 2.05 -1.59 16.43", "H 0.79 -2.57 17.20", "H 2.25 -4.61 17.00", "H 3.51 -3.64 16.24", "H 2.38 -3.15 19.06", "H 3.65 -2.20 18.30", "H 3.84 -5.21 18.93", "H 5.13 -4.23 18.20", "H 5.21 -2.78 20.25", "H 3.88 -3.70 20.98", "S -8.67 -1.72 9.47", "C -8.33 -2.62 11.07", "C -6.93 -2.40 11.62", "C -6.68 -3.24 12.87", "C -5.31 -3.00 13.51", "C -5.04 -3.89 14.72", "C -3.66 -3.65 15.33", "C -3.38 -4.53 16.55", "C -2.00 -4.30 17.17", "C -1.79 -5.13 18.43", "C -0.44 -4.89 19.11", "C -0.38 -5.54 20.49", "C 0.92 -5.31 21.20", "F 0.95 -5.86 22.45", "F 1.99 -5.85 20.52", "F 1.21 -3.97 21.35", "H -8.50 -3.68 10.81", "H -9.11 -2.29 11.78", "H -6.78 -1.32 11.84", "H -6.19 -2.66 10.83", "H -7.47 -3.03 13.62", "H -6.78 -4.31 12.61", "H -4.52 -3.16 12.75", "H -5.23 -1.94 13.81", "H -5.13 -4.95 14.42", "H -5.82 -3.72 15.48", "H -2.88 -3.83 14.57", "H -3.57 -2.59 15.62", "H -4.16 -4.34 17.32", "H -3.49 -5.60 16.27", "H -1.22 -4.54 16.42", "H -1.89 -3.23 17.42", "H -1.89 -6.21 18.19", "H -2.60 -4.90 19.15", "H 0.38 -5.27 18.47", "H -0.28 -3.80 19.22", "H -1.18 -5.15 21.14", "H -0.52 -6.63 20.43"]}, "run_times": ["rev-vdW-DF2 relaxation of a molecule in VASP, with the learned potential PET-MAD-S choosing the steps, 2 runs (39 atoms): 361 to 436 s each on 32 vCPUs (AMD EPYC).", "single points of a molecule in VASP, in rev-vdW-DF2, optB88-vdW, BEEF-vdW (39 atoms): 687 s on 32 vCPUs (AMD EPYC).", "single points of a molecule in VASP, in r²SCAN+rVV10 (39 atoms): 349 s on 32 vCPUs (AMD EPYC).", "rev-vdW-DF2 relaxation of a molecule in VASP, with the learned potential PET-MAD-S choosing the steps (2 atoms): 160 s on 8 vCPUs (AMD EPYC).", "single points of a molecule in VASP, in rev-vdW-DF2, optB88-vdW, BEEF-vdW (2 atoms): 206 s on 8 vCPUs (AMD EPYC).", "single points of a molecule in VASP, in r²SCAN+rVV10 (2 atoms): 183 s on 8 vCPUs (AMD EPYC).", "search over packings with the learned potential PET-MAD-S and D3, 2 runs (50 to 54 atoms): 223 to 253 s each on 16 vCPUs (Intel Xeon).", "rev-vdW-DF2 relaxation in VASP, with the learned potential PET-MAD-S choosing the steps, 12 runs (12 to 50 atoms): 723 to 5,026 s each on 16 vCPUs (AMD EPYC).", "single points in VASP, in rev-vdW-DF2, optB88-vdW, BEEF-vdW, 7 runs (12 to 50 atoms): 2,271 to 6,617 s each on 16 vCPUs (AMD EPYC).", "single points in VASP, in r²SCAN+rVV10, 6 runs (12 to 104 atoms): 1,374 to 6,896 s each on 32 vCPUs (AMD EPYC, Intel Xeon).", "single points in VASP, in rev-vdW-DF2, with spin (50 atoms): 1,176 s on 16 vCPUs (AMD EPYC).", "search over packings with the learned potential PET-MAD-S and D3 (104 atoms): 562 s on 32 vCPUs (AMD EPYC).", "rev-vdW-DF2 relaxation in VASP, with the learned potential PET-MAD-S choosing the steps, 6 runs (54 to 104 atoms): 1,195 to 4,514 s each on 32 vCPUs (AMD EPYC, Intel Xeon).", "single points in VASP, in rev-vdW-DF2, optB88-vdW, BEEF-vdW, 5 runs (54 to 104 atoms): 1,556 to 5,509 s each on 32 vCPUs (AMD EPYC, Intel Xeon).", "single points in VASP, in rev-vdW-DF2, with spin, 2 runs (54 to 104 atoms): 633 to 2,028 s each on 32 vCPUs (AMD EPYC, Intel Xeon)."]}